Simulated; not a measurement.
{"series": "The size of Ag on a site of Hf in crystals with a gap, at the charge -1", "what_changes": "the host", "about": "These values are gathered from the members' own records, and the series may have further members that aren't given here. A pair of members is compared in the methods that have both. The methods disagree on it if two put it in opposite orders, each by more than any stated margin, and it's otherwise too close to tell if one is within that margin. Signs are counted likewise. A percentage is null where the mean size is within the margin. Agreement between methods doesn't show that they're right.", "quantities": [{"quantity": "the relaxation volume with the Fermi level tied to the valence band's edge, in Å³", "methods_and_checks": ["Plane-wave PAW DFT, from supercells' stresses, with each method on its own lattice. Against measurements, and as a share of their mean size, HSE06 missed the volumes of 12 dopants in Si, Ge, GaAs and diamond by 20% on average, the pressure shifts of 16 levels in Si, Ge, GaAs and InP by 19%, and the traceless dipoles of 6 defects in Si and diamond by 26%, with every clear sign right. Most of those levels' shifts are largely the band's own. No other host was checked, and so no oxide or nitride."], "members": [{"member": "monoclinic HfO2", "HSE06": 3.6, "DD-r²SCAN": 3.0, "r²SCAN": 3.3}, {"member": "polar Hf0.5Zr0.5O2 with its cations ordered", "HSE06": 1.4, "DD-r²SCAN": 1.1, "r²SCAN": 1.6}], "agreement": {"margin": 0.7, "all methods": {"on_each_member's_sign": {"agree": 2, "disagree": 0}, "on_each_pair's_order": {"agree": 1, "disagree": 0}}, "DD-r²SCAN against HSE06": {"on_each_member's_sign": {"agree": 2, "disagree": 0}, "on_each_pair's_order": {"agree": 1, "disagree": 0}, "mean_difference": -0.45, "mean_absolute_difference_as_percent_of_the_mean_size": 18.0, "mean_absolute_difference_in_changes_between_members_as_percent_of_their_mean_size": 13.6}, "r²SCAN against HSE06": {"on_each_member's_sign": {"agree": 2, "disagree": 0}, "on_each_pair's_order": {"agree": 1, "disagree": 0}, "mean_difference": -0.05, "mean_absolute_difference_as_percent_of_the_mean_size": 10.0, "mean_absolute_difference_in_changes_between_members_as_percent_of_their_mean_size": 22.7}}}]}